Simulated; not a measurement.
{"formula": "Hf4GaGe7", "space_group": "I-4m2", "property": "orbital make-up of the electronic states", "method": {"name": "r²SCAN, with Löwdin's projections of the states", "program": "our DFT code", "known_error": "In our tests on 61 crystals, our DFT code and VASP agreed within 0.05 eV on a centre and 1 point on a share nine times in ten, but another choice of orbitals often changes a share by 10 to 60% of itself, and typically moves a centre by 0.1 eV, or by 0.3 for an early metal's d and 0.7 for a metal's p."}, "notes": ["Our DFT code projects the states on free atoms' orbitals, made orthogonal by Löwdin's method, and our own script averages over energy, so counts and shares are approximate.", "A shell's centre is the mean energy of the middle 80% of its filled states, over all its element's atoms, and its marks are the means around their 10% and 90% points. Its count includes its share of the bonds, so a formally empty shell has one too.", "Energies are from the Fermi level, and states are counted down to −17 eV. A shell may have gaps between its marks, so its centre is a mean and needn't be a level. Weight in a distant band can pull a mark far out, and the centre too.", "Densities of states are of both spins, and are converged to about 5%, except beside narrow peaks and in dips. Those at the Fermi level are averaged over about 0.1 eV, so beside a steep edge they take in its tail.", "The rest of the states lies in shells that aren't named, such as most elements' outer s, or in no orbital, as between the atoms. Most metals' empty p shells aren't projected on, so their neighbours' counts and shares take in part of that weight.", "These states are calculated without spin–orbit coupling, which would split Hf 5d."], "values": {"filled_shells": {"Hf 5d": {"electrons_per_atom": 3.3, "centre_eV": -2.99, "lower_mark_eV": -8.3, "upper_mark_eV": -0.7}, "Ga 4s": {"electrons_per_atom": 1.1, "centre_eV": -6.69, "lower_mark_eV": -10.9, "upper_mark_eV": -2.8}, "Ga 4p": {"electrons_per_atom": 2.1, "centre_eV": -4.06, "lower_mark_eV": -10.3, "upper_mark_eV": -1.0}, "Ge 4s": {"electrons_per_atom": 1.3, "centre_eV": -9.1, "lower_mark_eV": -12.0, "upper_mark_eV": -4.1}, "Ge 4p": {"electrons_per_atom": 2.7, "centre_eV": -3.86, "lower_mark_eV": -8.7, "upper_mark_eV": -1.5}}, "states_at_the_fermi_level_per_eV_per_atom": 0.23, "mean_states_per_eV_per_atom_in_ranges_from_the_fermi_level": {"−1.5 to 0 eV": 0.33, "−0.3 to 0 eV": 0.2, "0 to 0.3 eV": 0.2, "0 to 1.5 eV": 0.34}, "shares_at_the_fermi_level_percent": {"Hf 5d": 53, "Ge 4p": 32, "Ge 4s": 6, "Ga 4p": 6, "Ga 4s": 1, "the rest": 3}, "states_at_the_fermi_level_per_eV_per_atom_of_its_element": {"Hf 5d": 0.37, "Ga 4s": 0.016, "Ga 4p": 0.16, "Ge 4s": 0.024, "Ge 4p": 0.13}}, "structure": {"cell": {"a": 3.768, "c": 29.854}, "sites": [["Hf", "4e", 0, 0, 0.1779], ["Hf", "4f", 0, 0.5, 0.0735], ["Ga", "2a", 0, 0, 0], ["Ge", "2b", 0, 0, 0.5], ["Ge", "2c", 0, 0.5, 0.25], ["Ge", "2d", 0, 0.5, 0.75], ["Ge", "4e", 0, 0, 0.3463], ["Ge", "4f", 0, 0.5, 0.5928]], "relaxed_in": "r²SCAN", "starting_structure": "a guess, made by putting other elements into another crystal's structure, and relaxing or resizing it with learned potentials"}, "ground_state": {"method": "r²SCAN", "program": "our DFT code", "energy_above_hull_meV_per_atom": 0, "magnetic_order": "none"}, "notes_on_the_results": {"notes": ["Within 1.5 eV of the Fermi level the density of states, per eV and atom and averaged over about 0.1 eV, is highest (0.53) at the lower end of that range. Within 1.5 eV of the Fermi level it is lowest (0.11) at +0.30 eV."]}, "run_times": {"this_property": ["Our DFT code, r²SCAN single point with density of states (12 atoms, 10×10×10 k-mesh, 18×18×18 k-mesh for the density of states): 2.0 min on 16 vCPUs (AMD EPYC)."]}}